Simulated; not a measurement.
{"material": "amorphous Ge₂₅Te₄₉.₅Se₂₅.₅", "family": "chalcogenide glasses", "design": {"Ge": 25, "As": 0, "Sb": 0, "Si": 0, "Ga": 0, "chalcogens": {"Te": 66, "Se": 34}}, "nominal_atomic_percent": {"Ge": 25, "Te": 49.5, "Se": 25.5}, "method": "One small cell of this glass, which a learned potential quenched from the melt. r²SCAN-D3 in the DFT code relaxed the atoms without spin, in a cell whose volume the potential had set, and HSE06 was run on the result. A gap lies between a cell's highest filled and lowest empty levels at Γ. The gap without tail states leaves about four orbitals per hundred atoms out of each band. The formation energy is from the elements' crystals, with no correction. The quench is many orders of magnitude faster than any real melt's, and the glass has no hydrogen or pores, so a deposited film may be denser or lighter. This composition may crystallise or unmix when it is really melted. In tests r²SCAN-D3 lowered the potential's resting cells by 20 to 75 meV/atom, so the potential's structures are approximate.", "check_against_measurements": "None of these values has been checked against measurements.", "atoms_in_the_cell": {"Ge": 20, "Se": 20, "Te": 40}, "shows_crystalline_order": false, "formation_energy_ev_per_atom": -0.014, "r2scan_gap_ev": 0.232, "r2scan_gap_without_tail_states_ev": 1.046, "hse06_gap_ev": 0.328, "hse06_gap_without_tail_states_ev": 1.426, "relaxation": {"converged": true, "steps": 21, "energy_change_ev": -2.264, "largest_force_left_ev_per_angstrom": 0.043}, "structure_from_the_learned_potential": {"cubic_cell_side_angstrom": 14.022, "positions_angstrom": {"Ge": [[5.42, 13.83, 11.285], [10.618, 6.02, 6.762], [4.094, 8.368, 11.363], [7.209, 5.654, 7.004], [2.97, 2.932, 11.618], [8.081, 4.841, 4.842], [6.123, 13.336, 6.57], [7.759, 11.785, 9.301], [12.174, 0.42, 0.359], [5.796, 7.513, 4.363], [1.081, 6.437, 12.459], [0.027, 0.872, 6.652], [6.161, 11.042, 3.618], [3.709, 8.698, 3.668], [4.569, 2.276, 3.043], [14.015, 7.772, 4.075], [0.203, 9.805, 1.641], [3.77, 9.63, 1.328], [5.494, 2.188, 13.442], [3.992, 11.341, 8.863]], "Se": [[6.617, 5.641, 3.104], [8.076, 2.469, 4.779], [0.564, 7.486, 1.597], [4.063, 10.808, 4.739], [2.235, 7.397, 5.026], [6.142, 8.121, 10.125], [5.187, 6.797, 6.559], [12.97, 13.327, 2.317], [4.65, 4.282, 12.693], [10.419, 3.591, 13.175], [10.165, 13.605, 13.428], [6.151, 10.715, 7.8], [13.954, 10.256, 3.934], [5.72, 11.059, 1.27], [10.263, 5.725, 4.424], [7.252, 12.991, 4.344], [7.043, 1.511, 11.776], [6.419, 1.849, 1.575], [1.963, 11.073, 0.678], [8.82, 7.226, 7.766]], "Te": [[9.175, 3.926, 9.969], [1.026, 3.86, 2.011], [7.516, 6.754, 11.802], [0.382, 5.445, 7.699], [12.729, 7.585, 7.184], [2.034, 10.493, 7.355], [2.345, 6.906, 10.126], [0.647, 3.764, 12.487], [8.968, 12.786, 1.524], [11.855, 2.899, 1.162], [7.807, 9.169, 4.325], [3.469, 0.509, 13.036], [12.6, 12.671, 6.703], [0.511, 4.358, 4.905], [10.45, 10.266, 6.835], [2.477, 0.402, 5.776], [4.244, 7.558, 13.842], [6.653, 3.854, 8.807], [0.058, 11.684, 8.836], [8.575, 4.749, 0.51], [3.633, 4.657, 2.436], [10.767, 13.287, 3.602], [10.831, 3.591, 7.807], [3.126, 3.198, 8.975], [8.216, 0.006, 8.126], [5.609, 2.306, 5.512], [13.928, 13.951, 12.535], [12.0, 10.275, 0.368], [8.734, 8.786, 13.212], [13.093, 9.694, 11.942], [6.864, 11.68, 11.747], [12.216, 0.6, 10.51], [3.238, 10.814, 11.334], [0.281, 1.95, 9.072], [12.588, 7.035, 11.701], [4.051, 13.986, 8.981], [12.676, 2.335, 4.96], [9.936, 7.102, 1.026], [9.992, 10.439, 9.484], [2.661, 0.48, 3.022]]}}, "structure_relaxed_by_dft": {"cubic_cell_side_angstrom": 14.022, "positions_angstrom": {"Ge": [[5.491, 13.996, 11.168], [10.632, 6.343, 6.893], [4.062, 8.337, 11.795], [7.226, 5.947, 7.05], [3.004, 3.045, 11.629], [8.097, 5.033, 4.901], [6.058, 13.547, 6.252], [7.718, 11.853, 9.226], [12.064, 13.964, 0.276], [5.797, 7.644, 4.257], [0.591, 6.338, 12.395], [0.255, 0.978, 6.838], [6.097, 11.22, 3.565], [3.689, 8.91, 3.778], [4.705, 2.217, 3.019], [13.825, 7.618, 4.096], [13.772, 9.422, 1.508], [3.526, 9.746, 1.485], [5.595, 2.328, 13.471], [3.974, 11.238, 9.033]], "Se": [[6.604, 5.67, 3.133], [8.238, 2.673, 4.82], [0.103, 7.075, 1.574], [4.194, 10.909, 4.968], [2.124, 7.638, 4.963], [6.185, 8.05, 10.767], [5.211, 7.015, 6.501], [12.761, 12.986, 2.337], [4.514, 4.382, 12.908], [10.449, 3.315, 13.102], [9.863, 13.282, 13.551], [6.081, 10.462, 8.112], [13.094, 9.901, 3.707], [5.289, 11.325, 1.288], [10.303, 5.857, 4.563], [7.245, 13.214, 4.012], [6.962, 1.831, 11.566], [6.643, 2.003, 1.519], [1.54, 10.927, 0.918], [8.782, 7.629, 7.652]], "Te": [[9.144, 4.943, 10.242], [1.054, 3.354, 1.395], [7.218, 6.41, 12.565], [0.43, 5.657, 7.629], [12.82, 7.837, 6.924], [1.984, 10.175, 7.642], [2.614, 6.553, 10.598], [0.542, 3.377, 12.441], [9.416, 11.465, 1.293], [11.868, 2.419, 1.035], [7.785, 9.305, 4.0], [3.611, 0.618, 12.99], [12.717, 12.809, 6.651], [0.924, 4.454, 5.219], [10.452, 10.765, 6.636], [2.835, 0.653, 5.881], [3.952, 7.564, 0.239], [6.807, 4.224, 8.962], [13.92, 11.557, 8.808], [9.135, 4.913, 0.645], [3.362, 4.403, 2.498], [10.356, 12.971, 3.375], [11.068, 4.215, 8.371], [3.202, 3.235, 9.06], [8.08, 0.081, 8.003], [5.763, 2.304, 5.539], [13.751, 13.462, 12.353], [12.053, 10.08, 13.631], [8.924, 8.579, 12.813], [13.861, 9.214, 11.626], [6.944, 11.931, 11.728], [12.135, 0.664, 10.497], [3.208, 10.782, 11.551], [0.225, 2.317, 9.397], [12.586, 6.918, 10.713], [3.919, 13.872, 9.053], [12.986, 2.525, 5.161], [10.766, 7.223, 0.378], [10.072, 10.66, 9.312], [3.097, 0.165, 3.164]]}}, "run_times": ["a learned potential's quench at 0.5 K/ps in LAMMPS, 4 melts to a run, 4 runs (400 atoms): 5,536 to 6,316 s each on 4 vCPUs (AMD EPYC).", "a learned potential's quench of 6 small cells in LAMMPS (79 atoms): 238 s on 4 vCPUs (AMD EPYC).", "r²SCAN-D3 relaxation, 6 runs (79 to 81 atoms): 260 to 714 s each on 16 vCPUs (AMD EPYC, Intel Xeon).", "r²SCAN-D3 single point, 6 runs (79 to 81 atoms): 12 to 42 s each on 16 vCPUs (AMD EPYC, Intel Xeon).", "HSE06 single point, 6 runs (79 to 81 atoms): 35 to 123 s each on 16 vCPUs (AMD EPYC, Intel Xeon)."]}